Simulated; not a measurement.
{"film": "amorphous In–Ga–Zn oxide (In:Ga:Zn = 1:1:4)", "defect": "an oxygen vacancy", "series": "Oxygen vacancies in amorphous In–Ga–Zn oxide (In:Ga:Zn = 1:1:4), from site to site", "method": "Plane-wave PAW DFT in our DFT code, at the one k-point (¼, ¼, ¼) and at the film's own fixed lattice. r²SCAN found the structures, with the middle of a smooth cutoff at 330 eV in the searches and then at 540 eV. HSE06, DD-PBE0 and HISS are single points at those structures, at 510 eV. DD-PBE0 has 1/ε∞ = 0.272 of exact exchange, by the film's calculated ε∞, and HISS is a double range-separated hybrid. An even number of electrons was relaxed without spin, and then tested for a lower magnetic state in r²SCAN, but in the hybrids only at saddles with a narrow gap. \"HSE06, relaxed\" is no single point, but has each structure converged again in HSE06. At each charge DFT relaxed starting structures about the site, and for a full shell that stayed there a learned potential proposed more. The lowest form at the site was taken, which needn't be the lowest in the cell. Where hops were searched, it then settled, step by step, into any lower minimum that it reaches with its electrons kept, either over less than 0.2 eV or, if that minimum is no hop away, by a way no higher than its lowest hop. Values are for the settled form unless they say otherwise. A vacancy lies at that O site of the perfect film which is left over when all O are matched to those by the least movement, so it can move while trapped electrons stay on some of the same metals. An ionised one often settles at another site, and its main level then includes that move. Annealing, which wasn't done, would let an ionised one find lower sites and the glass close up further about it, and so raise its levels. A hop moves an O or H by over 1.5 Å to another site, or changes what an H is bonded to. It keeps any trapped electrons at every minimum and saddle on its way, and in r²SCAN has a barrier back of at least 0.15 eV. Its barrier is r²SCAN's highest saddle over the start, with no zero-point energy or correction for images. Where it has several, those within 0.1 eV of that one were tested too, and some lower ones, as where its prefactor is large. Its rate adds the waiting time over any of them that lengthens the wait by a quarter or more in some method. An untested one may still be the slowest. A rate is along that one way, and counts no time in any minimum but the start. A hop's end may fall further. A single hop may be undone, so these aren't the activation energies of diffusion. Climbing-image nudged elastic bands (NEBs) ran towards the likeliest neighbouring minima. A saddle was sought at each hump, and any that converged was relaxed down both sides, until saddles, or NEBs with no hump, joined the two ends, or a few rounds had run. The lowest hops found are given, with each sort of end in turn. Rates are from harmonic transition-state theory with quantum modes and no thermal expansion, times Skodje and Truhlar's tunnelling factor for a parabolic barrier. A prefactor is one saddle's rate divided by exp(−barrier/kT), so it includes the zero-point energy, which the barrier leaves out. Every method's rate has r²SCAN's prefactor, in which any other mode within 15 cm⁻¹ of zero counts as 15. The modes are the whole cell's, at the lower cutoff. Structures and charges are r²SCAN's. In, Ga and Zn count as bonded to O within 2.65, 2.35 and 2.5 Å, and to H within 2.45, 2.2 and 2.25. A bond to O is broken or made if it passes that by 0.15 Å on both sides. Coordinates are in Å from the O, the vacant site, the H or the middle of two H.", "film's_making": "The film is modelled by 6 cubic, periodic and stoichiometric cells of 156 atoms, with no surface and no hydrogen of their own. A learned potential cooled each from a melt, at 10 K/ps from 1,900 to 700 K, at no pressure. 2 more of this film's cells were dropped for beginning to crystallise. r²SCAN relaxed the cells to zero pressure, though a cube keeps a shear stress of about 1 GPa, and aged them: it put a vacancy (neutral, and +2) or a proton at each O, or a hydride beside each metal atom, relaxed, undid that and relaxed again, and kept any form that was over 0.04 eV lower with no O–O or metal–metal bond. A wider search can still find lower ones. A sputtered or ALD film isn't made so, and its structure may differ.", "known_errors": "At 34 sites r²SCAN's search was repeated with twice the effort and another seed. Of their 50 lowest barriers, 37 stayed within 0.05 eV. The rest moved by a median of 24%, and three several-fold, mostly as the defect began in another form. At the full cutoff and with opposite finite differences, 12 hops' r²SCAN prefactors moved by 0.08 of a decade (root mean square; 20%), but the harmonic approximation itself wasn't tested. Converged again in cells eight times as large, in r²SCAN at the lower cutoff, 61 barriers moved by 0.10 eV (root mean square; 12% of their mean), and most where the defect rearranges the film widely. Nine more had saddles whose filled level lay over r²SCAN's conduction edge or within 0.3 eV of it, and at least four of those ionised. Even with their electrons kept at the defect, the nine fell by 25% on average (17% in HSE06 at those structures), and two by over 75%. At the same structures, 31 r²SCAN barriers differed in VASP by 0.05 eV (root mean square; 6%). Against the RPA at the same structures, 36 barriers of defects with H were on average 12% lower in r²SCAN, and 7 to 8% in HSE06 and DD-PBE0, while HISS's scattered by 12%. For 24 of bare vacancies, the root mean square difference was 5% in HSE06 and DD-PBE0, 10% in r²SCAN and 14% in HISS. ", "lab_check": "We found no measured barrier or rate that is known to be this defect's, so these values are unchecked. Models of films' anneals and transistors' drift that were built on like calculations have missed their tests against measurements.", "cell": {"atoms": "In12 Ga12 Zn48 O84", "side_Å": 12.46, "film's_density_g/cm³": 5.7}, "site": "cell 3, site 145 (GaZn2), an O that was chosen at random, apart from its cell's others", "charges": [{"charge": "+2", "start": {"vacant_O_site_in_the_perfect_film,_which_isn't_the_chosen_one": {"its_metals_(and_how_many_O_each_has)": "Ga at 1.84 Å (4 O), Ga at 1.87 Å (4 O), Zn at 2.04 Å (4 O)", "Bader_charge_e": -1.32, "electron's_potential_energy_over_the_mean_at_O_eV": -0.16}}, "search": "18 relaxations at neighbouring places, 44 NEBs and 41 saddles", "hops": [{"hop": "the vacancy moves", "saddles_on_the_way": 4, "at_the_highest": "a rearrangement on the way", "film's_change": {"furthest_move": "O by 2.08 Å", "move_over_0.5_Å": "7 O, 3 In, 6 Zn and 3 Ga", "bonds_broken": "4 In–O, 3 Ga–O and 6 Zn–O", "bonds_made": "2 In–O, 3 Ga–O and 7 Zn–O"}, "saddle": {"its_unstable_mode_moves_most": "In", "moving_O's_metals": "Zn at 1.91 Å (4 O), Zn at 1.94 Å (5 O), In at 2.05 Å (5 O)", "atoms_within_3.5_Å_of_the_moving_O_xyz": "O 0.00 0.00 0.00; Zn 1.72 0.14 -0.80; Zn -0.64 -1.04 1.51; In -0.99 0.93 -1.54; O 1.04 2.06 -1.57; O 2.80 0.53 0.72; O 1.23 -1.81 1.96; O -1.53 0.52 2.47; In 0.11 1.65 2.47; O -1.94 2.29 -0.24; O -1.72 -2.44 0.72; O -2.54 -0.47 -1.92; O 1.99 -1.13 -2.26; Ga 2.51 -0.54 2.19; Zn -3.07 -1.42 -0.25", "imaginary_wavenumber_cm⁻¹": 94}, "end": {"metals_about_the_emptied_site": "InGaZn2"}, "end_over_the_start_eV": {"r²SCAN": 0.41, "HSE06": 0.33, "DD-PBE0": 0.34, "HISS": 0.35, "HSE06, relaxed": 0.33}, "barrier_eV": {"r²SCAN": 1.49, "HSE06": 1.44, "DD-PBE0": 1.44, "HISS": 1.41, "HSE06, relaxed": 1.43}, "barrier's_range_across_methods": {"eV": 0.08, "percent_of_their_mean": 5}, "zero-point_change_eV": 0.04, "rates": {"100 °C": {"prefactor_THz": 7.3, "log10_of_the_rate_per_second": {"r²SCAN": -7.3, "HSE06": -6.6, "DD-PBE0": -6.6, "HISS": -6.2, "HSE06, relaxed": -6.4}, "range_in_decades": 1.1}, "250 °C": {"prefactor_THz": 9.2, "log10_of_the_rate_per_second": {"r²SCAN": -1.4, "HSE06": -0.9, "DD-PBE0": -0.9, "HISS": -0.6, "HSE06, relaxed": -0.8}, "range_in_decades": 0.8}, "400 °C": {"prefactor_THz": 10.0, "log10_of_the_rate_per_second": {"r²SCAN": 1.9, "HSE06": 2.2, "DD-PBE0": 2.2, "HISS": 2.4, "HSE06, relaxed": 2.3}, "range_in_decades": 0.6}}}, {"hop": "the vacancy moves", "saddles_on_the_way": 2, "at_the_highest": "a rearrangement on the way", "film's_change": {"furthest_move": "O by 3.17 Å", "move_over_0.5_Å": "2 O, 1 Ga and 5 Zn", "bonds_broken": "1 In–O, 1 Ga–O and 6 Zn–O", "bonds_made": "1 In–O, 1 Ga–O and 4 Zn–O"}, "saddle": {"its_unstable_mode_moves_most": "Ga", "moving_O's_metals": "Zn at 1.91 Å (4 O), Zn at 2.05 Å (4 O), In at 2.23 Å (6 O)", "atoms_within_3.5_Å_of_the_moving_O_xyz": "O 0.00 0.00 0.00; Zn -1.71 0.77 -0.36; Zn 0.47 -1.46 -1.36; In 1.13 1.86 -0.48; Ga 0.66 -1.81 1.51; O 1.95 -0.22 -1.83; O -0.05 -2.70 0.11; O -0.91 2.61 -0.22; O 2.29 -1.09 1.50; Zn 3.10 -0.57 -0.13; O -3.41 -0.12 -0.21; O 0.38 2.28 -2.59", "imaginary_wavenumber_cm⁻¹": 134}, "end": {"metals_about_the_emptied_site": "Zn4"}, "end_over_the_start_eV": {"r²SCAN": 1.03, "HSE06": 1.08, "DD-PBE0": 1.11, "HISS": 1.19, "HSE06, relaxed": 1.08}, "barrier_eV": {"r²SCAN": 1.54, "HSE06": 1.6, "DD-PBE0": 1.62, "HISS": 1.73, "HSE06, relaxed": 1.6}, "barrier's_range_across_methods": {"eV": 0.19, "percent_of_their_mean": 12}, "zero-point_change_eV": -0.01, "rates": {"100 °C": {"prefactor_THz": 7.4, "log10_of_the_rate_per_second": {"r²SCAN": -7.9, "HSE06": -8.7, "DD-PBE0": -9.0, "HISS": -10.6, "HSE06, relaxed": -8.7}, "range_in_decades": 2.6}, "250 °C": {"prefactor_THz": 7.5, "log10_of_the_rate_per_second": {"r²SCAN": -2.0, "HSE06": -2.5, "DD-PBE0": -2.7, "HISS": -3.8, "HSE06, relaxed": -2.5}, "range_in_decades": 1.9}, "400 °C": {"prefactor_THz": 7.6, "log10_of_the_rate_per_second": {"r²SCAN": 1.3, "HSE06": 0.9, "DD-PBE0": 0.7, "HISS": -0.1, "HSE06, relaxed": 0.9}, "range_in_decades": 1.5}}}, {"hop": "the vacancy moves", "saddles_on_the_way": 3, "film's_change": {"furthest_move": "Ga by 1.95 Å", "move_over_0.5_Å": "1 Ga, 5 Zn, 9 O and 1 In", "bonds_broken": "1 In–O, 2 Ga–O and 10 Zn–O", "bonds_made": "1 Ga–O and 9 Zn–O"}, "saddle": {"its_unstable_mode_moves_most": "O", "moving_O's_metals": "Ga at 1.81 Å (4 O), Zn at 1.88 Å (4 O)", "atoms_within_3.5_Å_of_the_moving_O_xyz": "O 0.00 0.00 0.00; Ga 1.06 -0.88 1.17; Zn 0.59 -0.03 -1.79; O -0.13 -0.89 2.65; Ga 0.38 2.46 1.47; O 2.64 0.05 1.21; Zn -1.69 1.89 -1.44; O -0.61 3.06 -0.33; O -0.89 0.94 -2.87; Zn -2.04 -1.08 2.16; O 1.84 1.61 -2.07; Zn 2.99 1.09 -0.37; O 1.44 -2.67 1.55", "imaginary_wavenumber_cm⁻¹": 106}, "end": {"metals_about_the_emptied_site": "InGaZn2"}, "end_over_the_start_eV": {"r²SCAN": 1.23, "HSE06": 1.26, "DD-PBE0": 1.28, "HISS": 1.39, "HSE06, relaxed": 1.26}, "barrier_eV": {"r²SCAN": 1.59, "HSE06": 1.62, "DD-PBE0": 1.64, "HISS": 1.75, "HSE06, relaxed": 1.61}, "barrier's_range_across_methods": {"eV": 0.16, "percent_of_their_mean": 10}, "zero-point_change_eV": 0.0, "rates": {"100 °C": {"prefactor_THz": 1.1, "log10_of_the_rate_per_second": {"r²SCAN": -9.4, "HSE06": -9.8, "DD-PBE0": -10.1, "HISS": -11.6, "HSE06, relaxed": -9.7}, "range_in_decades": 2.2}, "250 °C": {"prefactor_THz": 1.1, "log10_of_the_rate_per_second": {"r²SCAN": -3.2, "HSE06": -3.5, "DD-PBE0": -3.8, "HISS": -4.8, "HSE06, relaxed": -3.5}, "range_in_decades": 1.6}, "400 °C": {"prefactor_THz": 1.1, "log10_of_the_rate_per_second": {"r²SCAN": 0.2, "HSE06": -0.1, "DD-PBE0": -0.2, "HISS": -1.1, "HSE06, relaxed": 0.0}, "range_in_decades": 1.2}}}]}, {"charge": "0", "start": {"vacant_O_site_in_the_perfect_film": {"its_metals_(and_how_many_O_each_has)": "Ga at 1.82 Å (4 O), Zn at 1.90 Å (4 O), Zn at 1.94 Å (4 O)", "Bader_charge_e": -1.29, "electron's_potential_energy_over_the_mean_at_O_eV": -0.02}, "trapped_electrons": {"of_the_highest_filled_level": "Ga with 3 O has 10% (and gains 0.67 e), Zn with 3 O has 8% (and gains 0.32 e), Zn with 3 O has 7% (and gains 0.29 e)", "closest_of_those_metals": "Ga–Zn at 2.65 Å, against 3.14 in the perfect film"}}, "search": "13 relaxations at neighbouring places, 17 NEBs and 17 saddles", "ionising": "It can give electrons to the conduction band. In r²SCAN the lowest such way found has its top 0.78 eV over the start. That is only an upper bound, and has no rate, since the band lies well over its true edge at this k-point. That way is lower than any hop that was found at this charge, so in r²SCAN it would probably ionise first.", "hops": [{"hop": "the vacancy moves", "saddles_on_the_way": 2, "film's_change": {"furthest_move": "O by 3.25 Å", "move_over_0.5_Å": "1 O and 1 Zn", "bonds_broken": "3 Zn–O", "bonds_made": "1 Ga–O and 2 Zn–O"}, "saddle": {"its_unstable_mode_moves_most": "O", "moving_O's_metals": "Zn at 1.98 Å (4 O), Zn at 1.98 Å (3 O), Zn at 2.10 Å (4 O)", "atoms_within_3.5_Å_of_the_moving_O_xyz": "O 0.00 0.00 0.00; Zn -0.26 1.49 1.28; Zn 1.82 -0.77 -0.18; Zn -0.18 1.25 -1.67; Ga -2.50 0.47 -0.36; O -0.58 0.47 3.07; O 0.93 0.24 -3.03; O 1.17 2.73 1.22; O 3.15 0.58 -0.30; Zn 1.06 -0.48 3.08; O 1.27 2.61 -1.60; O 2.13 -2.16 -1.49; O -3.21 -0.32 1.25; Zn 0.84 -1.66 -2.96", "imaginary_wavenumber_cm⁻¹": 153}, "end": {"trapped_electrons": {"of_the_highest_filled_level": "Zn with 3 O has 22% (and gains 0.54 e), Zn with 3 O has 18% (and gains 0.41 e)", "closest_of_those_metals": "Zn–Zn at 2.57 Å, against 3.15 in the perfect film"}, "metals_about_the_emptied_site": "Zn4"}, "end_over_the_start_eV": {"r²SCAN": 0.01, "HSE06": 0.04, "DD-PBE0": 0.05, "HISS": 0.07, "HSE06, relaxed": 0.0}, "barrier_eV": {"r²SCAN": 1.93, "HSE06": 2.18, "DD-PBE0": 2.3, "HISS": 2.66, "HSE06, relaxed": 2.19}, "barrier's_range_across_methods": {"eV": 0.74, "percent_of_their_mean": 33}, "zero-point_change_eV": -0.06, "rates": {"100 °C": {"prefactor_THz": 160.0, "log10_of_the_rate_per_second": {"DD-PBE0": -16.8, "HISS": -21.7}, "range_in_decades": 4.9}, "250 °C": {"prefactor_THz": 140.0, "log10_of_the_rate_per_second": {"DD-PBE0": -8.0, "HISS": -11.5}, "range_in_decades": 3.5}, "400 °C": {"prefactor_THz": 130.0, "log10_of_the_rate_per_second": {"DD-PBE0": -3.1, "HISS": -5.8}, "range_in_decades": 2.7}}, "notes": ["At the saddle, in r²SCAN, HSE06 and relaxed HSE06, the highest filled level lies over the conduction edge or within 0.3 eV of it, so in a larger cell the band may take its electrons.", "At the end, in r²SCAN, the highest filled level lies over the conduction edge or within 0.3 eV of it, so in a larger cell the band may take its electrons."]}]}], "note_on_the_runs": "A run of rough relaxations has up to four, with the time of all and the steps of the longest.", "run_times": ["rough r²SCAN relaxations of a search, in our DFT code, 10 runs (155 atoms): 45 to 564 s each on 8 vCPUs (AMD EPYC).", "rough r²SCAN bands, with their saddles and descents, in our DFT code, 61 runs (155 atoms): 95 to 1,888 s each on 8 vCPUs (AMD EPYC, Intel Xeon).", "r²SCAN saddle search and single point, in our DFT code, 5 runs (155 atoms): 265 to 412 s each on 8 vCPUs (AMD EPYC, Intel Xeon).", "single points in HSE06, DD-PBE0, HISS, with the search for lower states, in our DFT code, 8 runs (155 atoms): 35 to 148 s each on one H200.", "HSE06 saddle search and single point, in our DFT code, 4 runs (155 atoms): 24 to 47 s each on one H200.", "r²SCAN relaxation and single point, in our DFT code, 4 runs (155 atoms): 203 to 222 s each on 8 vCPUs (AMD EPYC).", "HSE06 relaxation and single point, in our DFT code, 4 runs (155 atoms): 19 to 36 s each on one H200.", "the whole cell's rough r²SCAN force constants, by finite differences, in our DFT code, 6 runs (155 atoms): 137 to 172 s each on one H200."]}